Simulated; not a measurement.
{"material": "amorphous Al₄₆Si₄₅Sr₉ oxynitride with 8% N", "family": "silicate, aluminate and oxynitride glasses", "design": {"Al": 46, "Mg": 0, "Sr": 9, "La": 0, "Y": 0, "Sc": 0, "Ta": 0, "Ti": 0, "nitrogen": 8}, "nominal_atomic_percent": {"Al": 17.59, "Si": 17.21, "Sr": 3.44, "O": 56.82, "N": 4.94}, "method": "One small cell of this glass, which a learned potential quenched from the melt. r²SCAN in the DFT code relaxed the atoms without spin, in a cell whose volume the potential had set, and HSE06 was run on the result. A gap lies between a cell's highest filled and lowest empty levels at Γ, so tail and defect states count. The formation energy is from the elements' crystals and O₂ and N₂ molecules, with no correction. The quench is many orders of magnitude faster than any real melt's, and the glass has no hydrogen or pores, so a deposited film may be denser or lighter. This composition may crystallise, unmix or lose nitrogen when it is really melted.", "check_against_measurements": "None of these values has been checked against measurements.", "atoms_in_the_cell": {"Al": 14, "N": 4, "O": 46, "Si": 14, "Sr": 3}, "shows_crystalline_order": false, "formation_energy_ev_per_atom": -2.871, "r2scan_gap_ev": 3.563, "hse06_gap_ev": 4.427, "relaxation": {"converged": true, "steps": 7, "energy_change_ev": -0.129, "largest_force_left_ev_per_angstrom": 0.042}, "structure_from_the_learned_potential": {"cubic_cell_side_angstrom": 10.259, "positions_angstrom": {"Al": [[0.999, 5.846, 8.598], [0.915, 2.89, 9.507], [5.298, 4.129, 1.706], [6.774, 1.697, 2.819], [10.093, 8.154, 8.472], [3.225, 4.463, 4.135], [7.054, 6.841, 9.45], [7.555, 6.805, 1.786], [9.097, 4.406, 0.361], [5.993, 1.703, 9.965], [5.822, 9.432, 0.939], [2.393, 2.714, 1.912], [7.238, 8.992, 3.469], [3.795, 0.14, 3.138]], "N": [[2.74, 5.445, 8.586], [6.633, 3.0, 4.289], [0.837, 2.536, 2.913], [8.578, 8.023, 2.678]], "O": [[8.538, 1.792, 2.736], [6.06, 8.107, 8.511], [6.977, 0.107, 9.86], [5.022, 9.185, 6.219], [0.152, 4.511, 9.377], [6.077, 2.546, 1.331], [0.931, 2.014, 7.971], [2.788, 0.172, 7.132], [1.011, 7.906, 2.195], [8.011, 3.487, 9.562], [7.696, 3.633, 6.797], [7.373, 10.126, 7.296], [10.25, 9.301, 4.286], [6.306, 5.475, 2.502], [2.598, 8.714, 0.192], [6.108, 7.704, 3.814], [3.879, 3.256, 5.224], [6.449, 7.765, 0.74], [4.365, 5.797, 4.418], [2.489, 6.088, 0.99], [4.242, 9.312, 1.847], [6.626, 5.46, 8.386], [1.457, 4.836, 4.047], [2.83, 0.991, 1.842], [0.628, 7.265, 9.82], [9.615, 4.661, 2.095], [8.133, 5.946, 0.356], [4.674, 4.814, 0.263], [10.203, 10.257, 1.797], [4.678, 0.451, 10.214], [4.972, 1.337, 3.624], [10.043, 2.32, 0.491], [3.042, 9.864, 4.56], [5.527, 1.416, 6.195], [6.68, 10.2, 2.286], [8.416, 8.242, 8.959], [5.848, 2.754, 8.6], [2.349, 3.465, 0.268], [6.99, 5.543, 5.078], [9.239, 3.959, 4.659], [7.259, 10.092, 4.852], [0.373, 9.724, 7.963], [3.715, 3.75, 2.566], [2.168, 0.721, 9.699], [2.794, 7.874, 6.3], [0.142, 6.809, 7.394]], "Si": [[3.364, 9.338, 6.049], [9.941, 1.612, 1.972], [7.653, 4.023, 5.19], [1.6, 0.531, 8.181], [5.181, 2.365, 4.92], [7.172, 9.277, 8.656], [0.114, 4.027, 3.399], [3.208, 10.206, 0.54], [3.119, 4.99, 10.133], [10.024, 8.902, 2.724], [7.033, 3.855, 8.331], [5.893, 6.135, 3.996], [6.241, 10.243, 6.107], [1.717, 7.502, 0.781]], "Sr": [[9.524, 0.904, 5.631], [0.899, 7.15, 5.092], [4.556, 6.461, 7.21]]}}, "structure_relaxed_by_dft": {"cubic_cell_side_angstrom": 10.259, "positions_angstrom": {"Al": [[1.016, 5.852, 8.586], [0.928, 2.897, 9.492], [5.291, 4.112, 1.712], [6.758, 1.676, 2.831], [10.11, 8.156, 8.489], [3.217, 4.455, 4.138], [7.037, 6.835, 9.46], [7.584, 6.801, 1.78], [9.125, 4.433, 0.345], [5.983, 1.675, 9.959], [5.815, 9.41, 0.962], [2.376, 2.701, 1.921], [7.243, 8.977, 3.506], [3.771, 0.121, 3.146]], "N": [[2.749, 5.434, 8.59], [6.615, 3.001, 4.274], [0.804, 2.499, 2.949], [8.585, 7.999, 2.725]], "O": [[8.538, 1.767, 2.744], [6.023, 8.123, 8.57], [7.004, 0.092, 9.906], [5.033, 9.197, 6.179], [0.175, 4.517, 9.373], [6.074, 2.527, 1.332], [0.968, 2.018, 7.962], [2.811, 0.189, 7.127], [1.019, 7.91, 2.199], [8.031, 3.518, 9.565], [7.656, 3.655, 6.789], [7.308, 10.149, 7.34], [0.035, 9.338, 4.25], [6.293, 5.476, 2.502], [2.582, 8.71, 0.176], [6.078, 7.71, 3.829], [3.859, 3.253, 5.232], [6.454, 7.745, 0.76], [4.345, 5.789, 4.419], [2.486, 6.079, 1.0], [4.219, 9.309, 1.843], [6.6, 5.457, 8.397], [1.444, 4.839, 4.043], [2.813, 0.978, 1.844], [0.626, 7.244, 9.833], [9.647, 4.669, 2.082], [8.154, 5.96, 0.347], [4.668, 4.798, 0.272], [10.179, 10.243, 1.766], [4.693, 0.402, 10.207], [4.955, 1.32, 3.629], [10.064, 2.318, 0.488], [3.004, 9.861, 4.567], [5.524, 1.436, 6.186], [6.674, 10.169, 2.316], [8.405, 8.235, 8.932], [5.866, 2.756, 8.617], [2.338, 3.463, 0.291], [6.964, 5.549, 5.069], [9.215, 3.951, 4.636], [7.293, 10.101, 4.87], [0.449, 9.698, 7.997], [3.707, 3.723, 2.582], [2.206, 0.744, 9.698], [2.804, 7.888, 6.32], [0.147, 6.813, 7.392]], "Si": [[3.372, 9.349, 6.05], [9.925, 1.592, 1.94], [7.622, 4.031, 5.184], [1.631, 0.542, 8.186], [5.157, 2.364, 4.911], [7.158, 9.279, 8.681], [0.11, 4.026, 3.39], [3.206, 10.193, 0.542], [3.117, 4.987, 10.136], [10.027, 8.892, 2.711], [7.035, 3.862, 8.35], [5.866, 6.139, 3.987], [6.25, 0.007, 6.109], [1.718, 7.489, 0.786]], "Sr": [[9.662, 1.093, 5.307], [0.906, 7.193, 5.101], [4.544, 6.471, 7.238]]}}, "run_times": ["a learned potential's quench at 7 K/ps in LAMMPS, 4 melts to a run, 4 runs (398 to 400 atoms): 2,632 to 2,789 s each on 4 vCPUs (Intel Xeon).", "a learned potential's quench of 6 small cells in LAMMPS (81 atoms): 232 s on 4 vCPUs (AMD EPYC).", "r²SCAN relaxation, 6 runs (78 to 81 atoms): 20 to 36 s each on 16 vCPUs (AMD EPYC, Intel Xeon).", "r²SCAN single point, 6 runs (78 to 81 atoms): 5 to 8 s each on 16 vCPUs (AMD EPYC, Intel Xeon).", "HSE06 single point, 6 runs (78 to 81 atoms): 13 to 31 s each on 16 vCPUs (AMD EPYC, Intel Xeon)."]}